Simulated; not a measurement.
{"material": "Fm-3m CoSi₂(110) on Ia-3 Lu₂O₃(110)", "family": "metals on semiconductors and insulators", "design": {"substrate": "Lu2O3", "film": "CoSi2", "fit": 1}, "method": "One abrupt interface between two stoichiometric slabs in vacuum, at 0 K, with the film strained to the substrate. Indices are on the axes of each space group's standard setting. Each crystal was relaxed beforehand in r²SCAN+rVV10 in VASP. The learned potential PET-MAD ranked its faces and endings, and with D3 chose the arrangement, and but for magnetic metals and some other magnets set the film's thinning and inner displacements and each slab's far face, which DFT holds as they are. r²SCAN+rVV10 in our DFT code (PAW, 480 eV, dipole correction) relaxed up to 6 Å on each side of the interface, and the same atoms of each slab alone, for up to three pairs of endings. The values are those of the pair with the highest work of separation less the cost of its two cuts, which is the potential's less what the bare slabs gain in DFT. Band edges are those of the unstrained bulk crystals in HSE06, plus any spin–orbit shift from r²SCAN in VASP, lined up by the atoms' potentials in each slab's middle, and followed to the interface along any field there.", "check_against_measurements": {"summary": "The barriers were compared with published measurements on 249 pairs, whatever face was measured and with a pair's two barriers related by its measured gap, and were 0.45 eV off for electrons and 0.53 for holes (root mean square), with the largest misses on wide gaps. Their differences between two substrates under one metal beat predicting none, though for electrons only narrowly without the gaps of over 5 eV, but those between two metals on one substrate didn't: they were 0.44 eV off against 0.38, though 70% of those measured at 0.2 eV or more had the right sign. The works were compared with those of 62 pairs, mostly from liquid drops on ceramics or glass and then raised by 28% (the median by which the solid metals' calculated surface energies exceed their liquids' measured surface tensions), and were 0.76 J/m² too high on average, most of all on nitrides, SiC and diamond, and their differences were worse than predicting none (1.04 against 0.54 J/m²). The dipole is unchecked. Where two metals' barriers were calculated to differ by 0.65 eV or more, the measured difference was typically a third of that, so a ranking of metals is the calculation's, and may not hold in real contacts. The 25 electron barriers that were calculated at 0.6 eV or less, with 1.5 eV or more for holes, were 0.5 eV too low on average. About a fifth of the library was added after this comparison: most of its magnets, ordered alloys and semimetals, every crystal of over 24 atoms, and those with Pr, Nd or a noble gas. Eleven electron barriers with those metals, seven of them Cr's, were then 0.77 eV off, or 0.43 without Cr on BN, which was 2.2 eV too low. Three more were stopped unfinished.", "properties": {"electron barrier": {"bar": "missed, with an error in a change of substrate of 0.63 eV, against a bar of 0.40 and 1.31 for predicting no change", "least_change_taken_as_resolved": "0.65 eV"}, "hole barrier": {"bar": "missed, with an error in a change of substrate of 0.80 eV, against a bar of 0.40 and 1.71 for predicting no change", "least_change_taken_as_resolved": "0.8 eV"}}, "failed": {"a barrier's change between two metals on one substrate": "an error of 0.44 eV, against a bar of 0.40 and 0.38 for predicting no change", "work of separation": "an error in a change of 1.04 J/m², against a bar of 0.45 and 0.54 for predicting no change"}}, "warnings": ["The 4f electrons of Lu are held in the core, as for a trivalent atom, by pslibrary's PAW files with an added f projector that was set by agreement with VASP.", "Only those faces of Lu₂O₃ that have small cells were tried, so it may have one of lower energy.", "Nothing tests how far the two crystals would react in time, or whether this interface could be grown. Other faces, endings or oxygen contents can give very different values."], "caution": "Some of these results are doubtful; see the notes after them.", "substrate": {"formula": "Lu2O3", "space_group": "Ia-3", "face": "(110)", "cells_in_the_ending": 1, "outer_planes_before_relaxing": "LuO₃, Lu₃O₂ at 0.4 Å, O at 0.6 Å, Lu₃O₃ at 2.0 Å", "on_the_relaxed_bare_face": "each element's outermost atom lies at a depth of 0.0 Å for O and 0.2 Å for Lu", "hse06_gap_eV": 5.72, "r2scan_rvv10_gap_without_spin_orbit_coupling_eV": 4.64, "spin_orbit_coupling_included": true, "bare_ionisation_energy_eV": 6.21, "bare_electron_affinity_eV": 0.5}, "film": {"formula": "CoSi2", "space_group": "Fm-3m", "face": "(110)", "cells_in_the_ending": 1, "outer_planes_before_relaxing": "CoSi₂, CoSi₂ at 1.9 Å", "on_the_relaxed_bare_face": "each element's outermost atom lies at a depth of 0.0 Å for Co and 0.1 Å for Si", "note": "The lattice lengths are the unstrained crystal's, and the bare levels the strained film's.", "bare_work_function_eV": 5.11}, "fit": "4 cells of CoSi₂(110) on 1 of Lu₂O₃(110), with [1-11] along [1-1-1], in 74.1 Å² and 184 atoms; the film is strained by −3.5% and −3.5% in the plane and +2.7% along its normal", "values": {"electron_barrier_eV": 2.17, "hole_barrier_eV": 3.55, "work_of_separation_J_per_m2": 1.57, "shortest_distance_across_A": 1.68, "interface_dipole_eV": 2.44}, "standard_errors": {}, "definitions": {"electron_barrier_eV": "The substrate's conduction edge less the Fermi level.", "hole_barrier_eV": "The Fermi level less the substrate's valence edge.", "work_of_separation_J_per_m2": "The energy to part the interface into two relaxed slabs, with the film still strained.", "shortest_distance_across_A": "The shortest distance between an atom of the substrate and one of the film.", "interface_dipole_eV": "How far joining raises the film's levels against the substrate's, from where a common vacuum level puts them."}, "search": ["the learned potential PET-MAD, with D3's dispersion, relaxed 32 placings of 2 pairs of endings, and has a work of separation of 1.70 J/m² for this one", "Lu₂O₃ ends, before relaxing and in one cell of its face, in LuO₃, Lu₃O₂ at 0.4 Å, O at 0.6 Å, Lu₃O₃ at 2.0 Å", "CoSi₂ ends, before relaxing and in one cell of its face, in CoSi₂, CoSi₂ at 1.9 Å"], "other_endings": ["in the same DFT with Lu₂O₃ ending in Lu₃O₃, LuO₃ at 0.4 Å, LuO₃ at 1.8 Å, Lu₃O₂ at 2.2 Å, which ranks 0.17 J/m² behind: electron barrier 1.75 eV, hole barrier 3.97 eV, dipole +3.07 eV and work of separation 1.40 J/m², with a bare ionisation energy of 6.00 eV for Lu₂O₃ and Si–O nearest across (its joined cell's furthest atom, of Co, moved 0.69 Å)"], "bonding": "shortest distance across 1.68 Å (Si–O, the film's atom first); contacts within 1.17 times their covalent radii and 0.7 Å of both atoms' shortest: Si–O 4.0 per nm² at 1.68–1.72 Å, Si–Lu 12.1 per nm² at 3.02–3.45 Å, Co–Lu 5.4 per nm² at 3.23–3.39 Å", "structure": {"cell_A": [[8.868, 0.0, 0.0], [-2.956, 8.36, 0.0], [0.0, 0.0, 44.8]], "symbols": "Lu O O O Lu Lu O O O Lu O Lu O O Lu Lu O O Lu O Lu O O O Lu Lu O O O Lu O Lu O O Lu Lu O O Lu O Lu O O O Lu Lu O O O Lu O Lu O O Lu Lu O O Lu O Lu O O O Lu Lu O O O Lu O Lu O O Lu Lu O O Lu O Lu O O O Lu Lu O O O Lu O Lu O O Lu Lu O O Lu O Co Si Si Co Si Si Co Si Si Co Si Si Co Si Si Co Si Si Co Si Si Co Si Si Co Si Si Co Si Si Co Si Si Co Si Si Co Si Si Co Si Si Co Si Si Co Si Si Co Si Si Co Si Si Co Si Si Co Si Si Co Si Si Co Si Si Co Si Si Co Si Si Co Si Si Co Si Si Co Si Si Co Si Si", "substrate_atoms": 100, "positions_from_the_learned_potential_A": [[1.67, 4.94, 7.19], [5.23, 7.74, 7.12], [4.97, 0.75, 7.12], [3.8, 4.96, 7.19], [4.21, 2.81, 7.38], [-1.71, 7.02, 7.4], [6.28, 3.16, 7.51], [1.95, 2.93, 7.46], [-0.44, 5.33, 7.28], [7.05, 1.13, 7.56], [-0.74, 8.27, 8.73], [4.24, 6.38, 8.7], [1.95, 6.17, 8.86], [-0.46, 2.19, 9.01], [-1.44, 4.14, 8.95], [1.44, 8.33, 9.03], [6.37, 6.11, 9.12], [3.9, 2.1, 9.37], [1.64, 1.95, 9.33], [6.57, 0.08, 9.39], [-1.29, 7.15, 10.69], [6.37, 3.15, 10.74], [3.95, 5.44, 10.71], [-0.45, 5.08, 10.83], [1.68, 5.51, 10.92], [7.56, 1.33, 10.9], [1.97, 3.37, 10.99], [0.81, 7.6, 11.07], [0.82, 0.75, 11.09], [4.25, 3.29, 11.14], [3.79, 8.36, 12.41], [7.19, 4.32, 12.49], [-2.25, 6.5, 12.5], [3.66, 1.77, 12.65], [4.43, 6.27, 12.73], [1.48, 2.09, 12.73], [-0.7, 2.41, 12.82], [2.25, 6.04, 12.97], [1.67, 8.22, 12.97], [5.08, 4.18, 13.05], [7.59, 0.91, 14.3], [2.12, 3.41, 14.38], [-0.83, 4.95, 14.39], [0.97, 0.82, 14.46], [-1.67, 7.04, 14.54], [4.24, 2.86, 14.54], [0.45, 7.46, 14.62], [4.94, 7.13, 14.7], [5.46, 1.05, 14.7], [1.28, 5.36, 14.78], [5.21, 4.09, 16.03], [1.28, 2.23, 16.11], [7.9, 2.05, 16.12], [2.51, 6.41, 16.27], [4.43, -0.0, 16.35], [-1.48, 4.18, 16.35], [3.4, 1.95, 16.44], [-1.98, 6.31, 16.59], [4.63, 6.13, 16.59], [0.7, 4.27, 16.67], [4.63, 3.0, 17.92], [0.45, 7.31, 18.0], [0.97, 1.23, 18.01], [5.46, 0.9, 18.08], [7.59, 1.32, 18.16], [1.67, 5.5, 18.16], [4.94, 7.54, 18.24], [6.74, 3.41, 18.32], [3.79, 4.95, 18.33], [-1.67, 7.45, 18.4], [0.79, 4.18, 19.68], [4.24, 0.14, 19.76], [3.67, 2.34, 19.77], [6.62, 5.95, 19.93], [1.47, 2.08, 20.01], [4.44, 6.27, 19.99], [2.27, 6.6, 20.05], [8.12, 1.82, 20.23], [-1.31, 4.04, 20.25], [-0.84, 8.35, 20.29], [1.67, 5.1, 21.55], [5.06, 7.52, 21.77], [5.03, 0.78, 21.74], [3.96, 4.99, 21.74], [4.24, 2.86, 21.83], [-1.66, 7.08, 21.84], [6.37, 3.32, 22.02], [2.03, 2.98, 22.0], [-0.46, 5.22, 22.05], [7.19, 1.16, 22.04], [2.24, 0.13, 23.11], [4.15, 6.31, 23.43], [2.06, 6.43, 23.11], [-0.37, 2.25, 23.29], [-1.33, 4.09, 23.66], [1.34, 8.29, 23.67], [6.45, 6.17, 23.87], [3.96, 2.22, 23.96], [1.62, 1.99, 23.87], [6.63, 0.1, 23.98], [6.43, 2.78, 37.68], [5.73, 4.92, 37.64], [-1.74, 6.9, 37.64], [6.43, 5.91, 35.67], [-0.19, 5.94, 35.79], [7.15, 3.79, 35.79], [6.44, 2.77, 33.86], [5.71, 4.89, 33.8], [-1.71, 6.93, 33.8], [6.44, 5.91, 31.91], [-0.19, 5.94, 31.91], [7.15, 3.79, 31.91], [6.4, 2.81, 30.02], [5.71, 4.92, 29.96], [-1.67, 6.88, 29.97], [6.52, 6.04, 27.58], [-0.18, 5.78, 28.19], [7.05, 3.77, 28.04], [6.27, 2.44, 26.34], [5.52, 4.53, 26.17], [-1.91, 6.83, 25.35], [0.52, 0.69, 37.68], [-0.18, 2.83, 37.64], [1.22, 4.81, 37.64], [0.52, 3.82, 35.67], [2.76, 3.85, 35.79], [1.24, 1.7, 35.79], [0.52, 0.68, 33.86], [-0.2, 2.8, 33.8], [1.25, 4.84, 33.8], [0.52, 3.82, 31.91], [2.76, 3.85, 31.91], [1.24, 1.7, 31.91], [0.51, 0.63, 30.06], [-0.22, 2.75, 30.08], [1.25, 4.78, 30.0], [0.42, 3.67, 28.17], [2.66, 3.78, 28.07], [1.18, 1.57, 28.11], [0.24, 0.28, 26.37], [-0.33, 2.52, 26.34], [1.03, 4.53, 26.05], [3.47, 4.87, 37.68], [2.77, 7.01, 37.64], [7.13, 0.63, 37.64], [3.48, 8.0, 35.67], [5.72, 8.03, 35.79], [4.19, 5.88, 35.79], [3.48, 4.86, 33.86], [2.76, 6.98, 33.8], [7.16, 0.66, 33.8], [3.48, 8.0, 31.91], [5.72, 8.03, 31.91], [4.2, 5.88, 31.91], [3.51, 4.92, 29.91], [2.78, 7.0, 29.93], [7.12, 0.67, 29.99], [3.53, 8.11, 27.66], [5.65, 7.93, 28.33], [4.15, 5.83, 27.9], [3.32, 4.63, 26.12], [2.42, 6.67, 26.18], [7.07, 0.55, 25.51], [0.52, 6.96, 37.68], [2.77, 0.74, 37.64], [4.17, 2.72, 37.64], [3.48, 1.73, 35.67], [5.72, 1.76, 35.79], [1.24, 7.97, 35.79], [0.52, 6.95, 33.86], [2.76, 0.71, 33.8], [4.2, 2.75, 33.8], [3.48, 1.73, 31.91], [5.72, 1.76, 31.91], [1.24, 7.97, 31.91], [0.56, 6.93, 29.97], [2.76, 0.69, 30.01], [4.14, 2.76, 29.98], [3.43, 1.65, 28.05], [5.62, 1.73, 28.27], [1.2, 7.87, 27.99], [0.15, 6.69, 26.23], [2.53, 0.5, 26.3], [4.09, 2.52, 25.63]], "relaxed_positions_A": [[1.67, 4.94, 7.19], [5.23, 7.74, 7.12], [4.97, 0.75, 7.12], [3.8, 4.96, 7.19], [4.21, 2.81, 7.38], [-1.71, 7.02, 7.4], [6.28, 3.16, 7.51], [1.95, 2.93, 7.46], [-0.44, 5.33, 7.28], [7.05, 1.13, 7.56], [-0.74, 8.27, 8.73], [4.24, 6.38, 8.7], [1.95, 6.17, 8.86], [-0.46, 2.19, 9.01], [-1.44, 4.14, 8.95], [1.44, 8.33, 9.03], [6.37, 6.11, 9.12], [3.9, 2.1, 9.37], [1.64, 1.95, 9.33], [6.57, 0.08, 9.39], [-1.29, 7.15, 10.69], [6.37, 3.15, 10.74], [3.95, 5.44, 10.71], [-0.45, 5.08, 10.83], [1.68, 5.51, 10.92], [7.56, 1.33, 10.9], [1.97, 3.37, 10.99], [0.81, 7.6, 11.07], [0.82, 0.75, 11.09], [4.25, 3.29, 11.14], [3.79, 8.36, 12.41], [7.19, 4.32, 12.49], [-2.25, 6.5, 12.5], [3.66, 1.77, 12.65], [4.43, 6.27, 12.73], [1.48, 2.09, 12.73], [-0.7, 2.41, 12.82], [2.25, 6.04, 12.97], [1.67, 8.22, 12.97], [5.08, 4.18, 13.05], [7.59, 0.91, 14.3], [2.12, 3.41, 14.38], [-0.83, 4.95, 14.39], [0.97, 0.82, 14.46], [-1.67, 7.04, 14.54], [4.24, 2.86, 14.54], [0.45, 7.46, 14.62], [4.94, 7.13, 14.7], [5.46, 1.05, 14.7], [1.28, 5.36, 14.78], [5.21, 4.09, 16.03], [1.28, 2.23, 16.11], [7.9, 2.05, 16.12], [2.51, 6.41, 16.27], [4.43, 0.0, 16.35], [-1.48, 4.18, 16.35], [3.4, 1.95, 16.44], [-1.98, 6.31, 16.59], [4.63, 6.13, 16.59], [0.7, 4.27, 16.67], [4.63, 3.0, 17.92], [0.45, 7.31, 18.0], [0.97, 1.23, 18.01], [5.46, 0.9, 18.08], [7.59, 1.32, 18.16], [1.67, 5.5, 18.16], [4.94, 7.54, 18.24], [6.74, 3.41, 18.32], [3.79, 4.95, 18.33], [-1.67, 7.45, 18.4], [0.81, 4.17, 19.65], [4.23, 0.13, 19.74], [3.65, 2.32, 19.73], [6.62, 5.95, 19.91], [1.47, 2.08, 19.99], [4.44, 6.27, 19.97], [2.27, 6.59, 20.01], [8.14, 1.84, 20.19], [-1.29, 4.04, 20.23], [-0.85, 8.34, 20.26], [1.69, 5.09, 21.52], [5.06, 7.53, 21.71], [5.04, 0.79, 21.66], [3.96, 4.99, 21.69], [4.24, 2.86, 21.77], [-1.66, 7.05, 21.8], [6.37, 3.31, 21.94], [2.04, 2.97, 21.93], [-0.46, 5.22, 21.99], [7.18, 1.17, 22.0], [2.25, 0.11, 23.04], [4.15, 6.35, 23.36], [2.08, 6.46, 23.03], [-0.36, 2.27, 23.19], [-1.33, 4.08, 23.58], [1.35, 8.29, 23.57], [6.43, 6.12, 23.79], [3.94, 2.21, 23.84], [1.6, 1.95, 23.77], [6.61, 0.11, 23.91], [6.45, 2.81, 37.66], [5.75, 4.96, 37.61], [-1.72, 6.93, 37.61], [6.45, 5.94, 35.65], [-0.18, 5.98, 35.76], [7.17, 3.82, 35.76], [6.45, 2.81, 33.83], [5.73, 4.92, 33.77], [-1.69, 6.96, 33.77], [6.45, 5.94, 31.88], [-0.18, 5.97, 31.88], [7.17, 3.82, 31.88], [6.44, 2.85, 29.99], [5.73, 4.95, 29.9], [-1.67, 6.9, 29.91], [6.54, 6.07, 27.49], [-0.17, 5.84, 28.12], [7.08, 3.8, 27.99], [6.26, 2.48, 26.28], [5.51, 4.57, 26.16], [-1.89, 6.86, 25.24], [0.54, 0.72, 37.66], [-0.16, 2.87, 37.61], [1.24, 4.84, 37.61], [0.54, 3.85, 35.65], [2.78, 3.89, 35.76], [1.25, 1.73, 35.76], [0.54, 0.72, 33.83], [-0.18, 2.83, 33.77], [1.26, 4.87, 33.77], [0.54, 3.85, 31.88], [2.78, 3.88, 31.88], [1.26, 1.73, 31.88], [0.54, 0.66, 30.01], [-0.19, 2.79, 30.02], [1.27, 4.83, 29.95], [0.46, 3.73, 28.1], [2.68, 3.84, 28.05], [1.19, 1.62, 28.04], [0.29, 0.33, 26.27], [-0.33, 2.57, 26.29], [1.04, 4.57, 25.94], [3.49, 4.9, 37.66], [2.79, 7.05, 37.61], [7.15, 0.66, 37.61], [3.49, 8.03, 35.65], [5.74, 8.07, 35.76], [4.21, 5.91, 35.76], [3.5, 4.9, 33.83], [2.78, 7.01, 33.77], [7.18, 0.69, 33.77], [3.5, 8.03, 31.88], [5.74, 8.06, 31.88], [4.22, 5.91, 31.88], [3.52, 4.96, 29.89], [2.79, 7.06, 29.87], [7.15, 0.7, 29.95], [3.53, 8.11, 27.69], [5.68, 7.98, 28.24], [4.17, 5.87, 27.87], [3.32, 4.66, 26.08], [2.45, 6.73, 26.17], [7.09, 0.6, 25.44], [0.54, 6.99, 37.66], [2.79, 0.78, 37.61], [4.19, 2.75, 37.61], [3.49, 1.76, 35.65], [5.74, 1.8, 35.76], [1.25, 8.0, 35.76], [0.54, 6.99, 33.83], [2.78, 0.74, 33.77], [4.22, 2.78, 33.77], [3.5, 1.76, 31.88], [5.74, 1.79, 31.88], [1.26, 8.0, 31.88], [0.56, 6.98, 29.94], [2.78, 0.74, 29.95], [4.17, 2.8, 29.95], [3.47, 1.73, 28.0], [5.66, 1.75, 28.24], [1.21, 7.92, 27.95], [0.17, 6.74, 26.16], [2.59, 0.57, 26.27], [4.11, 2.59, 25.49]], "largest_force_eV_per_A": 0.022}, "notes_on_the_results": {"known_limit": "Against measurements of liquid metals on crystals with a gap, this method's works of separation did worse than predicting no change. They are those of ideal, clean faces, and can be many times the measured ones, above all on diamond, SiC and nitrides. Where our DFT code holds a lanthanide's 4f shell in the core, it uses pslibrary's PAW files with an added f projector. That projector was set by agreement with VASP, so a repeat in VASP isn't wholly independent. "}, "run_times": ["structure search with the learned potential PET-MAD and D3 (184 atoms): 459 s on 16 vCPUs (AMD EPYC).", "r²SCAN+rVV10 potentials and edges of a bulk crystal in our DFT code (40 atoms): 13 s on 16 vCPUs (AMD EPYC).", "HSE06 band edges of a bulk crystal in our DFT code (40 atoms): 102 s on 60 vCPUs (AMD EPYC).", "r²SCAN+rVV10 relaxation of a slab in our DFT code, 7 runs (100 to 184 atoms): 168 to 6,727 s each on 16 vCPUs (AMD EPYC, Intel Xeon).", "r²SCAN+rVV10 single point of a slab in our DFT code, 4 runs (100 to 184 atoms): 233 to 7,270 s each on 16 vCPUs (AMD EPYC, Intel Xeon).", "r²SCAN+rVV10 relaxation of a slab in our DFT code (84 atoms): 60 s on 16 vCPUs (Intel Xeon).", "r²SCAN+rVV10 single point of a slab in our DFT code (84 atoms): 54 s on 16 vCPUs (Intel Xeon)."]}